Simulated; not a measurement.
{"series": "Wet etching by F⁻, with 3 further water molecules: M–H with three M′H₃ groups", "what_changes": "the elements M and M′", "about": "These values are gathered from the members' own records, and the series may have further members that aren't given here. A pair of members is compared in the methods that have both. The methods disagree on it if two put it in opposite orders, each by more than any stated margin, and it's otherwise too close to tell if one is within that margin. Signs are counted likewise. A percentage is null where the mean size is within the margin. Agreement between methods doesn't show that they're right.", "quantities": [{"quantity": "the free-energy barrier at 25 °C, in kJ/mol, as the largest rise from the separate reactants, their complex or an intermediate", "methods_and_checks": ["Each cluster is a free molecule, whose name gives the bond that breaks after a dash, or as atoms 1 and 2 of its SMILES, and one step's rate isn't a film's etch rate. The functionals' values are def2-TZVPD single points by PySCF 2.15.1, in SMD water unless another continuum is named, on B3LYP-D4's structures, which a learned potential proposed, and with B3LYP-D4's vibrations. Any CCSD(T) is Psi4 1.11's DLPNO, with MP2's correction to the basis limit and ωB97M-V's solvation. The separate reactants are the cluster alone, and the etchant with its waters, each at 1 mol/L but for water, which is pure. Every method's barrier is along the path whose top is the lowest found by ωB97M-V, though it may start from a minimum beside that path, and every method's highest free energy is on that same path, which needn't be the lowest by the other methods. These calculations missed their check against measurements. ωB97M-V's barriers are 13 kJ/mol (17%) off on average for molecules in water, and order 49 of 53 clearly different pairs rightly, but its differences are about as far off as the measured ones are large. Against films' etch rates it's 27 kJ/mol (30%) off for Si, Ge and their compounds, and 44 (54%) too low for metals' oxides. It orders only 24 of 35 clear pairs of films rightly, and wrongly makes nitride faster than silica in dilute HF, and Ge slower than Si in H₂O₂."], "members": [{"member": "Si(SiH₃)₃–H", "note": "Direct.", "ωB97M-V": 129.8, "PBE0-D3(BJ)": 132.6, "r²SCAN-D4": 122.6, "LC-ωPBE-D3(BJ)": 137.1, "CCSD(T)": 140.4, "ωB97M-V in C-PCM": 141.3}, {"member": "Si(GeH₃)₃–H", "note": "Associative.", "ωB97M-V": 128.5, "PBE0-D3(BJ)": 121.2, "r²SCAN-D4": 110.7, "LC-ωPBE-D3(BJ)": 134.0, "ωB97M-V in C-PCM": 124.8}, {"member": "Ge(SiH₃)₃–H", "note": "Direct. Its record lists a doubt.", "ωB97M-V": 183.2, "PBE0-D3(BJ)": 188.0, "r²SCAN-D4": 180.9, "LC-ωPBE-D3(BJ)": 195.7, "ωB97M-V in C-PCM": 184.7}, {"member": "Ge(GeH₃)₃–H", "note": "Direct.", "ωB97M-V": 178.2, "PBE0-D3(BJ)": 169.3, "r²SCAN-D4": 157.9, "LC-ωPBE-D3(BJ)": 183.6, "ωB97M-V in C-PCM": 177.0}], "agreement": {"margin": 4.0, "all methods": {"on_each_member's_sign": {"agree": 4, "disagree": 0}, "on_each_pair's_order": {"agree": 5, "disagree": 0, "too_close_to_tell": 1}}, "PBE0-D3(BJ) against ωB97M-V": {"on_each_member's_sign": {"agree": 4, "disagree": 0}, "on_each_pair's_order": {"agree": 5, "disagree": 0, "too_close_to_tell": 1}, "mean_difference": -2.15, "mean_absolute_difference_as_percent_of_the_mean_size": 3.8, "mean_absolute_difference_in_changes_between_members_as_percent_of_their_mean_size": 24.1}, "r²SCAN-D4 against ωB97M-V": {"on_each_member's_sign": {"agree": 4, "disagree": 0}, "on_each_pair's_order": {"agree": 5, "disagree": 0, "too_close_to_tell": 1}, "mean_difference": -11.9, "mean_absolute_difference_as_percent_of_the_mean_size": 7.7, "mean_absolute_difference_in_changes_between_members_as_percent_of_their_mean_size": 30.4}, "LC-ωPBE-D3(BJ) against ωB97M-V": {"on_each_member's_sign": {"agree": 4, "disagree": 0}, "on_each_pair's_order": {"agree": 5, "disagree": 0, "too_close_to_tell": 1}, "mean_difference": 7.67, "mean_absolute_difference_as_percent_of_the_mean_size": 5.0, "mean_absolute_difference_in_changes_between_members_as_percent_of_their_mean_size": 10.9}, "ωB97M-V in C-PCM against ωB97M-V": {"on_each_member's_sign": {"agree": 4, "disagree": 0}, "on_each_pair's_order": {"agree": 5, "disagree": 0, "too_close_to_tell": 1}, "mean_difference": 2.03, "mean_absolute_difference_as_percent_of_the_mean_size": 2.9, "mean_absolute_difference_in_changes_between_members_as_percent_of_their_mean_size": 22.7}}}, {"quantity": "the path's highest free energy above the separate reactants at 25 °C, in kJ/mol", "methods_and_checks": ["Each cluster is a free molecule, whose name gives the bond that breaks after a dash, or as atoms 1 and 2 of its SMILES, and one step's rate isn't a film's etch rate. The functionals' values are def2-TZVPD single points by PySCF 2.15.1, in SMD water unless another continuum is named, on B3LYP-D4's structures, which a learned potential proposed, and with B3LYP-D4's vibrations. Any CCSD(T) is Psi4 1.11's DLPNO, with MP2's correction to the basis limit and ωB97M-V's solvation. The separate reactants are the cluster alone, and the etchant with its waters, each at 1 mol/L but for water, which is pure. Every method's barrier is along the path whose top is the lowest found by ωB97M-V, though it may start from a minimum beside that path, and every method's highest free energy is on that same path, which needn't be the lowest by the other methods. These calculations missed their check against measurements. ωB97M-V's barriers are 13 kJ/mol (17%) off on average for molecules in water, and order 49 of 53 clearly different pairs rightly, but its differences are about as far off as the measured ones are large. Against films' etch rates it's 27 kJ/mol (30%) off for Si, Ge and their compounds, and 44 (54%) too low for metals' oxides. It orders only 24 of 35 clear pairs of films rightly, and wrongly makes nitride faster than silica in dilute HF, and Ge slower than Si in H₂O₂."], "members": [{"member": "Si(SiH₃)₃–H", "ωB97M-V": 129.8, "PBE0-D3(BJ)": 132.6, "r²SCAN-D4": 122.6, "LC-ωPBE-D3(BJ)": 137.1, "CCSD(T)": 140.4, "ωB97M-V in C-PCM": 141.3}, {"member": "Si(GeH₃)₃–H", "ωB97M-V": 128.5, "PBE0-D3(BJ)": 121.2, "r²SCAN-D4": 110.7, "LC-ωPBE-D3(BJ)": 134.0, "ωB97M-V in C-PCM": 124.8}, {"member": "Ge(SiH₃)₃–H", "ωB97M-V": 183.2, "PBE0-D3(BJ)": 188.0, "r²SCAN-D4": 180.9, "LC-ωPBE-D3(BJ)": 195.7, "ωB97M-V in C-PCM": 184.7}, {"member": "Ge(GeH₃)₃–H", "ωB97M-V": 178.2, "PBE0-D3(BJ)": 169.3, "r²SCAN-D4": 157.9, "LC-ωPBE-D3(BJ)": 183.6, "ωB97M-V in C-PCM": 177.0}], "agreement": {"margin": 4.0, "all methods": {"on_each_member's_sign": {"agree": 4, "disagree": 0}, "on_each_pair's_order": {"agree": 5, "disagree": 0, "too_close_to_tell": 1}}, "PBE0-D3(BJ) against ωB97M-V": {"on_each_member's_sign": {"agree": 4, "disagree": 0}, "on_each_pair's_order": {"agree": 5, "disagree": 0, "too_close_to_tell": 1}, "mean_difference": -2.15, "mean_absolute_difference_as_percent_of_the_mean_size": 3.8, "mean_absolute_difference_in_changes_between_members_as_percent_of_their_mean_size": 24.1}, "r²SCAN-D4 against ωB97M-V": {"on_each_member's_sign": {"agree": 4, "disagree": 0}, "on_each_pair's_order": {"agree": 5, "disagree": 0, "too_close_to_tell": 1}, "mean_difference": -11.9, "mean_absolute_difference_as_percent_of_the_mean_size": 7.7, "mean_absolute_difference_in_changes_between_members_as_percent_of_their_mean_size": 30.4}, "LC-ωPBE-D3(BJ) against ωB97M-V": {"on_each_member's_sign": {"agree": 4, "disagree": 0}, "on_each_pair's_order": {"agree": 5, "disagree": 0, "too_close_to_tell": 1}, "mean_difference": 7.67, "mean_absolute_difference_as_percent_of_the_mean_size": 5.0, "mean_absolute_difference_in_changes_between_members_as_percent_of_their_mean_size": 10.9}, "ωB97M-V in C-PCM against ωB97M-V": {"on_each_member's_sign": {"agree": 4, "disagree": 0}, "on_each_pair's_order": {"agree": 5, "disagree": 0, "too_close_to_tell": 1}, "mean_difference": 2.03, "mean_absolute_difference_as_percent_of_the_mean_size": 2.9, "mean_absolute_difference_in_changes_between_members_as_percent_of_their_mean_size": 22.7}}}]}